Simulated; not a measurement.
{"formula": "Ag2SiSe3", "space_group": "P2_1/c", "property": "effective masses", "method": {"name": "r²SCAN without spin–orbit coupling or phonons, as the bare bands' conductivity masses, averaged over each edge's carriers at 300 K", "program": "The DFT code and BoltzTraP2 26.3.1", "known_error": "In our tests against HSE06 with spin–orbit coupling, r²SCAN's mean masses were 8% off for the electrons of 12 semiconductors and 13% off for the holes of nine, which were mostly too light."}, "notes": ["A carrier's mass is the harmonic mean over directions.", "The distance to the next band is the least at one k-point, among the states within 0.1 eV of the edge.", "Spin–orbit coupling splits a degenerate valence top, and can make the holes' density-of-states mass lighter.", "Coordinates of k are in the reciprocal axes of the conventional cell.", "The remaining notes are on the crystal's structure and ground state.", "r²SCAN puts Cu's and Ag's filled d levels too high, so such a compound's gap is typically 0.6 to 1.1 eV too narrow, and can close."], "values": {"electron_mass_mₑ": 0.19, "electron_masses_by_direction_mₑ": {"at 25° from [101]": 0.17, "across that direction": 0.2}, "electron_density_of_states_mass_mₑ": 0.18, "effective_density_of_conduction_states_at_300_K_per_cm3": 1.9e+18, "conduction_bottom_at": "Γ", "distance_to_the_next_conduction_band_eV": 1.25, "hole_mass_mₑ": 1.3, "hole_masses_by_direction_mₑ": {"at 19° from [101]": 0.93, "at 21° from a": 1.3, "along b": 2.0}, "hole_density_of_states_mass_mₑ": 2.3, "effective_density_of_valence_states_at_300_K_per_cm3": 8.7e+19, "valence_top_at": "zone-boundary point k = (0.5, 0.5, −0.5)", "distance_to_the_next_valence_band_eV": 0.0}, "structure": {"cell": {"a": 6.865, "b": 6.967, "c": 13.838, "beta": 117.86}, "sites": [["Ag", "4e", 0.013, 0.1344, 0.3654], ["Ag", "4e", 0.266, 0.5412, 0.7605], ["Si", "4e", 0.341, 0.6551, 0.4993], ["Se", "4e", 0.0387, 0.7473, 0.8476], ["Se", "4e", 0.3448, 0.1772, 0.0239], ["Se", "4e", 0.3874, 0.6964, 0.1523]], "relaxed_in": "r²SCAN", "starting_structure": "a guess, made by putting other elements into another crystal's structure, and relaxing or resizing it with learned potentials"}, "ground_state": {"method": "r²SCAN", "program": "dft", "energy_above_hull_meV_per_atom": 18, "magnetic_order": "none"}, "notes_on_the_results": {"notes": ["Two bands meet at the valence top.", "The remaining notes are on the crystal's structure and ground state.", "An estimate puts this formula's other structure higher. It rests on a stored DFT result in the DFT code's r²SCAN+rVV10, shifted by a fit to the scale of the DFT code's r²SCAN. Only the shift depends on a structure that a learned potential relaxed."]}, "run_times": {"this_property": ["r²SCAN single point with band energies, 6 runs (24 atoms, 18 k-points): from 19 s (bands at 30 k-points) to 86 s (bands at 216 k-points) on 16 vCPUs (AMD EPYC), summing to 6.4 min.", "r²SCAN single point with band energies (24 atoms, 18 k-points, bands at 1 k-point): 24 s on 4 vCPUs (AMD EPYC).", "BoltzTraP2, band interpolation and Boltzmann transport (24 atoms, 5 bands, 623 irreducible k-points): 14 s on 4 vCPUs (AMD EPYC).", "Together these used 1.8 vCPU-hours."]}}